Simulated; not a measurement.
{"formula": "NaH3As2O7", "space_group": "C2/m", "property": "band gap", "method": {"name": "HSE06, without phonons or spin–orbit coupling, but for the values that name the coupling", "program": "dft", "known_error": "In our tests on crystals other than halides to which it gave 4 to 6 eV, HSE06 missed 14 measured band gaps by 0.4 eV on average, nearly always too narrow, and 28 edges of absorption by as much, either way."}, "notes": ["Coordinates of k are in the reciprocal axes of the conventional cell."], "values": {"band_gap_eV": 5.51, "gap_type": "indirect", "valence_top_at": "zone-boundary point k = (0, 0, 0.5)", "conduction_bottom_at": "Γ", "least_direct_gap_eV": 5.7, "least_direct_gap_at": "Γ", "band_gap_with_spin_orbit_eV": 5.52}, "structure": {"cell": {"a": 11.501, "b": 9.271, "c": 6.007, "beta": 115.65}, "sites": [["Na", "4g", 0, 0.1784, 0], ["H", "4i", 0.319, 0, 0.6856], ["H", "8j", 0.1409, 0.1574, 0.5489], ["As", "4h", 0, 0.3482, 0.5], ["As", "4i", 0.2869, 0, 0.0511], ["O", "4i", 0.1508, 0, 0.072], ["O", "4i", 0.2463, 0, 0.737], ["O", "4i", 0.4105, 0, 0.5491], ["O", "8j", 0.0905, 0.2234, 0.4157], ["O", "8j", 0.1167, 0.3491, 0.8397]], "relaxed_in": "r²SCAN", "starting_structure": "a guess, made by putting other elements into another crystal's structure, and relaxing or resizing it with learned potentials"}, "ground_state": {"method": "r²SCAN", "program": "dft", "energy_above_hull_meV_per_atom": 0, "band_gap_eV": 4.26, "magnetic_order": "none"}, "notes_on_the_results": {"notes": ["The gap with spin–orbit coupling is HSE06's, plus the 0.01 eV that the coupling adds to the gap in r²SCAN on this structure."]}, "run_times": {"this_property": ["HSE06 single point with band energies (26 atoms, 3×3×3 k-mesh, bands at 5 k-points): 14 s on 16 vCPUs (AMD EPYC).", "r²SCAN+SOC single point with band energies (26 atoms, 32 k-points, with a search for the band edges over many further k-points): 9 s on 16 vCPUs (AMD EPYC).", "Together these used 6.1 vCPU-minutes.", "Of these, the runs added for a study of the band edges with spin–orbit coupling (methods run: r²SCAN+SOC) used 2.4 vCPU-minutes.", "A calculation may also rest on runs that weren't added for it."]}}